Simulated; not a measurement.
{"series": "The (100) films of CuAl2 (θ phase) with both faces ending in Al that, as cut, lies 1.09 Å above the next layer, of Al", "what_changes": "the thickness", "about": "These values are gathered from the members' own records, and the series may have further members that aren't given here. A pair of members is compared in the methods that have both. The methods disagree on it if two put it in opposite orders, each by more than any stated margin, and it's otherwise too close to tell if one is within that margin. Signs are counted likewise. A percentage is null where the mean size is within the margin. Agreement between methods doesn't show that they're right.", "quantities": [{"quantity": "the ballistic conductance per area along [001], in 1/(fΩ m²)", "methods_and_checks": ["Plane-wave DFT in VASP, for perfect, free-standing cuts through the crystal, relaxed in r²SCAN in their shortest repeat, and scaled to each other method's lattice. Sizes are nominal. The ballistic conductance counts the open channels at 300 K, and isn't a resistivity. It hasn't been checked against measurements."], "members": [{"member": "0.50 nm, of Al8Cu2", "r²SCAN": 1.45, "PBEsol": 1.49, "RPBE": 1.44}, {"member": "0.80 nm, of Al12Cu4", "r²SCAN": 0.819, "PBEsol": 0.853, "RPBE": 0.836}, {"member": "1.10 nm, of Al16Cu6", "r²SCAN": 0.921, "PBEsol": 0.986, "RPBE": 0.994}, {"member": "1.70 nm, of Al24Cu10", "r²SCAN": 0.888, "PBEsol": 0.919, "RPBE": 0.888}, {"member": "2.90 nm, of Al40Cu18", "r²SCAN": 0.861, "PBEsol": 0.91, "RPBE": 0.9}], "agreement": {"margin": 0.03, "all methods": {"on_each_member's_sign": {"agree": 5, "disagree": 0}, "on_each_pair's_order": {"agree": 9, "disagree": 0, "too_close_to_tell": 1}}, "PBEsol against r²SCAN": {"on_each_member's_sign": {"agree": 5, "disagree": 0}, "on_each_pair's_order": {"agree": 9, "disagree": 0, "too_close_to_tell": 1}, "mean_difference": 0.0438, "mean_absolute_difference_as_percent_of_the_mean_size": 4.4, "mean_absolute_difference_in_changes_between_members_as_percent_of_their_mean_size": 6.3}, "RPBE against r²SCAN": {"on_each_member's_sign": {"agree": 5, "disagree": 0}, "on_each_pair's_order": {"agree": 9, "disagree": 0, "too_close_to_tell": 1}, "mean_difference": 0.0238, "mean_absolute_difference_as_percent_of_the_mean_size": 2.8, "mean_absolute_difference_in_changes_between_members_as_percent_of_their_mean_size": 15.5}}}, {"quantity": "the ballistic conductance per area along [010], in 1/(fΩ m²)", "methods_and_checks": ["Plane-wave DFT in VASP, for perfect, free-standing cuts through the crystal, relaxed in r²SCAN in their shortest repeat, and scaled to each other method's lattice. Sizes are nominal. The ballistic conductance counts the open channels at 300 K, and isn't a resistivity. It hasn't been checked against measurements."], "members": [{"member": "0.50 nm, of Al8Cu2", "r²SCAN": 1.31, "PBEsol": 1.33, "RPBE": 1.28}, {"member": "0.80 nm, of Al12Cu4", "r²SCAN": 0.75, "PBEsol": 0.763, "RPBE": 0.735}, {"member": "1.10 nm, of Al16Cu6", "r²SCAN": 0.794, "PBEsol": 0.843, "RPBE": 0.85}, {"member": "1.70 nm, of Al24Cu10", "r²SCAN": 0.799, "PBEsol": 0.822, "RPBE": 0.806}, {"member": "2.90 nm, of Al40Cu18", "r²SCAN": 0.737, "PBEsol": 0.756, "RPBE": 0.733}], "agreement": {"margin": 0.03, "all methods": {"on_each_member's_sign": {"agree": 5, "disagree": 0}, "on_each_pair's_order": {"agree": 8, "disagree": 0, "too_close_to_tell": 2}}, "PBEsol against r²SCAN": {"on_each_member's_sign": {"agree": 5, "disagree": 0}, "on_each_pair's_order": {"agree": 8, "disagree": 0, "too_close_to_tell": 2}, "mean_difference": 0.0248, "mean_absolute_difference_as_percent_of_the_mean_size": 2.8, "mean_absolute_difference_in_changes_between_members_as_percent_of_their_mean_size": 6.4}, "RPBE against r²SCAN": {"on_each_member's_sign": {"agree": 5, "disagree": 0}, "on_each_pair's_order": {"agree": 8, "disagree": 0, "too_close_to_tell": 2}, "mean_difference": 0.0028, "mean_absolute_difference_as_percent_of_the_mean_size": 2.6, "mean_absolute_difference_in_changes_between_members_as_percent_of_their_mean_size": 16.2}}}, {"quantity": "the excess energy over the bulk and any surplus element, for the nominal surface, as a mean of both faces, in J/m²", "methods_and_checks": ["Plane-wave DFT in VASP, for perfect, free-standing cuts through the crystal, relaxed in r²SCAN in their shortest repeat, and scaled to each other method's lattice. Sizes are nominal. The ballistic conductance counts the open channels at 300 K, and isn't a resistivity. It hasn't been checked against measurements."], "members": [{"member": "0.50 nm, of Al8Cu2", "r²SCAN": 1.36, "PBEsol": 1.37, "RPBE": 1.14}, {"member": "0.80 nm, of Al12Cu4", "r²SCAN": 1.21, "PBEsol": 1.24, "RPBE": 0.99}, {"member": "1.10 nm, of Al16Cu6", "r²SCAN": 1.28, "PBEsol": 1.3, "RPBE": 1.08}, {"member": "1.70 nm, of Al24Cu10", "r²SCAN": 1.28, "PBEsol": 1.29, "RPBE": 1.07}, {"member": "2.90 nm, of Al40Cu18", "r²SCAN": 1.28, "PBEsol": 1.3, "RPBE": 1.07}], "agreement": {"margin": 0.03, "all methods": {"on_each_member's_sign": {"agree": 5, "disagree": 0}, "on_each_pair's_order": {"agree": 7, "disagree": 0, "too_close_to_tell": 3}}, "PBEsol against r²SCAN": {"on_each_member's_sign": {"agree": 5, "disagree": 0}, "on_each_pair's_order": {"agree": 7, "disagree": 0, "too_close_to_tell": 3}, "mean_difference": 0.018, "mean_absolute_difference_as_percent_of_the_mean_size": 1.4, "mean_absolute_difference_in_changes_between_members_as_percent_of_their_mean_size": 16.7}, "RPBE against r²SCAN": {"on_each_member's_sign": {"agree": 5, "disagree": 0}, "on_each_pair's_order": {"agree": 7, "disagree": 0, "too_close_to_tell": 3}, "mean_difference": -0.212, "mean_absolute_difference_as_percent_of_the_mean_size": 16.5, "mean_absolute_difference_in_changes_between_members_as_percent_of_their_mean_size": 16.7}}}]}